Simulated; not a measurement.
{"material": "F-43m InSb(110) on R-3m RbTbSe₂(10-14)", "family": "junctions of semiconductors and insulators", "design": {"substrate": "RbTbSe2", "film": "InSb", "fit": 1}, "method": "One abrupt interface between two stoichiometric slabs in vacuum, at 0 K, with the film strained to the substrate. Indices are on the axes of each space group's standard setting. Each crystal was relaxed beforehand in r²SCAN+rVV10 in VASP. The learned potential PET-MAD ranked its faces and endings, and with D3 chose the arrangement, and but for magnetic metals and some other magnets set the film's thinning and inner displacements and each slab's far face, which DFT holds as they are. r²SCAN+rVV10 in our DFT code (PAW, 480 eV, dipole correction) relaxed up to 6 Å on each side of the interface, and the same atoms of each slab alone, for up to three pairs of endings. The values are those of the pair with the highest work of separation less the cost of its two cuts, which is the potential's less what the bare slabs gain in DFT. Band edges are those of the unstrained bulk crystals in HSE06, plus any spin–orbit shift from r²SCAN in VASP, lined up by the atoms' potentials in each slab's middle, and followed to the interface along any field there.", "check_against_measurements": {"summary": "The valence offsets were compared with published measurements on 103 pairs, whatever face was measured, and the conduction offsets on 40, many of them derived from measured gaps. They were 0.91 and 0.93 eV off (root mean square). Half of the valence offsets were within 0.38 eV, but 19 missed by over 1 eV, and the worst by 3.9 eV. Sorted afterwards, those with a face that is said to be made neutral by a partly filled plane, or with a warning of a field, did no better than predicting no change, and those with a gap of over 6 eV were about 1.2 eV off. The work and the dipole are unchecked. About a fifth of the library was added after this comparison: most of its magnets, ordered alloys and semimetals, every crystal of over 24 atoms, and those with Pr, Nd or a noble gas.", "properties": {"valence offset": {"bar": "missed, with a mean error in a change of 0.92 eV, against a bar of 0.35 and 1.76 for predicting no change", "least_change_taken_as_resolved": "0.95 eV"}, "conduction offset": {"bar": "missed, with a mean error in a change of 0.70 eV, against a bar of 0.35 and 1.42 for predicting no change", "least_change_taken_as_resolved": "0.95 eV"}}}, "known_limit": "Where our DFT code holds a lanthanide's 4f shell in the core, it uses pslibrary's PAW files with an added f projector. That projector was set by agreement with VASP, so a repeat in VASP isn't wholly independent. Our DFT code often warns that a k-mesh, which is shifted off Γ, lacks the crystal's symmetry. For 107 bulk crystals with that warning, the HSE06 gaps were within 0.1 eV of VASP's. Its effect on the slabs is untested.", "warnings": ["The 4f electrons of Tb are held in the core, as for a trivalent atom, by pslibrary's PAW files with an added f projector that was set by agreement with VASP.", "Nothing tests how far the two crystals would react in time, or whether this interface could be grown. Other faces, endings or oxygen contents can give very different values."], "caution": "Some of these results are doubtful; see the notes after them.", "substrate": {"formula": "RbTbSe2", "space_group": "R-3m", "lattice_lengths_A": [4.215, 4.215, 23.7], "face": "(10-14)", "cells_in_the_ending": 1, "outer_planes_before_relaxing": "RbTbSe, Se at 0.4 Å", "on_the_relaxed_bare_face": "each element's outermost atom lies at a depth of 0.0 Å for Rb, 0.0 Å for Se and 0.5 Å for Tb", "hse06_gap_eV": 2.54, "r2scan_rvv10_gap_without_spin_orbit_coupling_eV": 2.22, "spin_orbit_coupling_included": true, "bare_ionisation_energy_eV": 4.85, "bare_electron_affinity_eV": 2.31}, "film": {"formula": "InSb", "space_group": "F-43m", "lattice_lengths_A": [6.528, 6.528, 6.528], "face": "(110)", "cells_in_the_ending": 1, "outer_planes_before_relaxing": "InSb, InSb at 2.3 Å", "on_the_relaxed_bare_face": "each element's outermost atom lies at a depth of 0.0 Å for Sb and 0.8 Å for In", "note": "The lattice lengths are the unstrained crystal's, and the bare levels the strained film's.", "hse06_gap_eV": 0.09, "r2scan_rvv10_gap_without_spin_orbit_coupling_eV": 0.09, "spin_orbit_coupling_included": true, "bare_ionisation_energy_eV": 4.57, "bare_electron_affinity_eV": 4.48}, "fit": "4 cells of InSb(110) on 3 of RbTbSe₂(10-14), with [1-10] along [20-2-1], in 117.3 Å² and 152 atoms; the film is strained by +0.5% and −3.1% in the plane and +1.4% along its normal", "values": {"valence_offset_eV": 1.25, "conduction_offset_eV": -1.2, "work_of_separation_J_per_m2": 0.38, "shortest_distance_across_A": 2.79, "interface_dipole_eV": 0.96, "alignment": "straddling (type I), with the lower conduction edge in InSb and the higher valence edge in InSb"}, "standard_errors": {}, "definitions": {"valence_offset_eV": "The film's valence edge less the substrate's.", "conduction_offset_eV": "The film's conduction edge less the substrate's.", "work_of_separation_J_per_m2": "The energy to part the interface into two relaxed slabs, with the film still strained.", "shortest_distance_across_A": "The shortest distance between an atom of the substrate and one of the film.", "interface_dipole_eV": "How far joining raises the film's levels against the substrate's, from where a common vacuum level puts them."}, "search": ["the learned potential PET-MAD, with D3's dispersion, relaxed 32 placings, and has a work of separation of 0.41 J/m² for this one", "RbTbSe₂ ends, before relaxing and in one cell of its face, in RbTbSe, Se at 0.4 Å", "InSb ends, before relaxing and in one cell of its face, in InSb, InSb at 2.3 Å", "the potential has no spin, and was given Y in place of Tb"], "other_endings": [], "bonding": "shortest distance across 2.79 Å (In–Se, the film's atom first); contacts within 1.17 times their covalent radii and 0.7 Å of both atoms' shortest: In–Se 1.7 per nm² at 2.79–2.87 Å, Sb–Tb 1.7 per nm² at 3.25–3.27 Å, Sb–Rb 2.6 per nm² at 3.39–3.92 Å", "structure": {"cell_A": [[0.0, 9.279, 0.0], [-12.645, 0.0, 0.0], [0.0, 0.0, 53.76]], "symbols": "Se Rb Tb Se Se Rb Tb Se Se Rb Tb Se Se Rb Tb Se Se Rb Tb Se Se Rb Tb Se Se Rb Tb Se Se Rb Tb Se Se Rb Tb Se Se Rb Tb Se Se Rb Tb Se Se Rb Tb Se Se Rb Tb Se Se Rb Tb Se Se Rb Tb Se Se Rb Tb Se Se Rb Tb Se Se Rb Tb Se In Sb In Sb In Sb In Sb In Sb In Sb In Sb In Sb In Sb In Sb In Sb In Sb In Sb In Sb In Sb In Sb In Sb In Sb In Sb In Sb In Sb In Sb In Sb In Sb In Sb In Sb In Sb In Sb In Sb In Sb In Sb In Sb In Sb In Sb In Sb In Sb In Sb In Sb In Sb In Sb", "substrate_atoms": 72, "positions_from_the_learned_potential_A": [[-8.43, 2.42, 6.73], [-6.32, 8.93, 6.72], [-6.32, 4.23, 7.21], [-4.22, 6.23, 7.18], [-6.32, 4.3, 9.97], [-4.21, 1.59, 10.04], [-4.22, 6.3, 10.06], [-6.32, 8.23, 10.27], [-8.43, 6.2, 12.96], [-6.32, 3.53, 13.18], [-6.32, 8.17, 13.18], [-4.22, 0.87, 13.39], [-6.32, 8.12, 16.07], [-4.22, 5.45, 16.29], [-4.22, 0.81, 16.29], [-6.32, 2.78, 16.5], [-8.45, 0.74, 19.14], [-6.3, 7.36, 19.34], [-6.33, 2.66, 19.36], [-4.2, 4.66, 19.48], [-6.28, 2.6, 22.18], [-8.45, 9.24, 22.39], [-8.3, 4.59, 22.45], [-6.29, 6.53, 22.53], [-4.21, 2.42, 6.73], [-2.1, 8.93, 6.72], [-2.11, 4.23, 7.21], [-0.0, 6.23, 7.18], [-2.11, 4.3, 9.97], [-12.64, 1.59, 10.04], [-0.0, 6.3, 10.06], [-2.11, 8.23, 10.27], [-4.22, 6.2, 12.96], [-2.11, 3.53, 13.18], [-2.11, 8.17, 13.18], [-0.0, 0.87, 13.39], [-2.11, 8.12, 16.07], [0.0, 5.45, 16.29], [-0.0, 0.81, 16.29], [-2.11, 2.78, 16.5], [-4.21, 0.74, 19.17], [-2.14, 7.39, 19.49], [-2.1, 2.67, 19.41], [-0.01, 4.7, 19.69], [-2.17, 2.64, 22.26], [-4.3, 0.0, 23.16], [-4.3, 4.62, 22.23], [-2.25, 6.5, 22.85], [-12.64, 2.42, 6.73], [-10.53, 8.93, 6.72], [-10.54, 4.23, 7.21], [-8.43, 6.23, 7.18], [-10.54, 4.3, 9.97], [-8.43, 1.59, 10.04], [-8.43, 6.3, 10.06], [-10.54, 8.23, 10.27], [-12.65, 6.2, 12.96], [-10.54, 3.53, 13.18], [-10.54, 8.17, 13.18], [-8.43, 0.87, 13.39], [-10.54, 8.12, 16.07], [-8.43, 5.45, 16.29], [-8.43, 0.81, 16.29], [-10.54, 2.78, 16.5], [-12.63, 0.74, 19.16], [-10.51, 7.34, 19.5], [-10.54, 2.73, 19.43], [-8.44, 4.66, 19.59], [-10.52, 2.67, 22.31], [-12.56, 9.24, 22.45], [-0.03, 4.54, 22.57], [-10.46, 6.46, 23.18], [-5.51, 8.96, 46.23], [-4.16, 6.64, 47.04], [-9.21, 6.64, 44.49], [-7.6, 8.96, 44.38], [-5.99, 8.95, 42.08], [-4.4, 6.63, 42.08], [-9.15, 6.63, 39.74], [-7.56, 8.95, 39.74], [-5.99, 8.95, 37.4], [-4.4, 6.63, 37.4], [-9.15, 6.63, 35.06], [-7.56, 8.95, 35.06], [-5.99, 8.95, 32.72], [-4.4, 6.63, 32.72], [-9.15, 6.63, 30.38], [-7.56, 8.95, 30.38], [-6.02, 8.84, 28.02], [-4.28, 6.62, 27.91], [-9.08, 6.64, 25.66], [-7.36, 8.93, 25.57], [-11.84, 8.96, 46.23], [-10.49, 6.64, 47.04], [-2.89, 6.64, 44.49], [-1.28, 8.96, 44.38], [-12.31, 8.95, 42.08], [-10.72, 6.63, 42.08], [-2.82, 6.63, 39.74], [-1.23, 8.95, 39.74], [-12.31, 8.95, 37.4], [-10.72, 6.63, 37.4], [-2.82, 6.63, 35.06], [-1.23, 8.95, 35.06], [-12.31, 8.95, 32.72], [-10.72, 6.63, 32.72], [-2.82, 6.63, 30.38], [-1.23, 8.95, 30.38], [-12.32, 8.91, 28.08], [-10.66, 6.66, 28.01], [-2.33, 6.61, 25.74], [-1.01, 9.07, 25.66], [-5.51, 4.32, 46.23], [-4.16, 2.0, 47.04], [-9.21, 2.0, 44.49], [-7.6, 4.32, 44.38], [-5.99, 4.31, 42.08], [-4.4, 1.99, 42.08], [-9.15, 1.99, 39.74], [-7.56, 4.31, 39.74], [-5.99, 4.31, 37.4], [-4.4, 1.99, 37.4], [-9.15, 1.99, 35.06], [-7.56, 4.31, 35.06], [-5.99, 4.31, 32.72], [-4.4, 1.99, 32.72], [-9.15, 1.99, 30.38], [-7.56, 4.31, 30.38], [-6.04, 4.43, 27.98], [-4.56, 2.01, 28.13], [-8.75, 1.97, 26.24], [-7.45, 4.32, 25.51], [-11.84, 4.32, 46.23], [-10.49, 2.0, 47.04], [-2.89, 2.0, 44.49], [-1.28, 4.32, 44.38], [-12.31, 4.31, 42.08], [-10.72, 1.99, 42.08], [-2.82, 1.99, 39.74], [-1.23, 4.31, 39.74], [-12.31, 4.31, 37.4], [-10.72, 1.99, 37.4], [-2.82, 1.99, 35.06], [-1.23, 4.31, 35.06], [-12.31, 4.31, 32.72], [-10.72, 1.99, 32.72], [-2.82, 1.99, 30.38], [-1.23, 4.31, 30.38], [-12.24, 4.37, 28.11], [-10.77, 1.98, 28.13], [-2.44, 2.04, 26.37], [-0.89, 4.22, 25.64]], "relaxed_positions_A": [[-8.43, 2.42, 6.73], [-6.32, 8.93, 6.72], [-6.32, 4.23, 7.21], [-4.22, 6.23, 7.18], [-6.32, 4.3, 9.97], [-4.21, 1.59, 10.04], [-4.22, 6.3, 10.06], [-6.32, 8.23, 10.27], [-8.43, 6.2, 12.96], [-6.32, 3.53, 13.18], [-6.32, 8.17, 13.18], [-4.22, 0.87, 13.39], [-6.32, 8.12, 16.07], [-4.22, 5.45, 16.29], [-4.22, 0.81, 16.29], [-6.32, 2.78, 16.5], [-8.46, 0.74, 19.16], [-6.3, 7.37, 19.34], [-6.33, 2.66, 19.35], [-4.2, 4.67, 19.49], [-6.29, 2.6, 22.19], [-8.46, 9.25, 22.38], [-8.31, 4.6, 22.41], [-6.3, 6.54, 22.54], [-4.21, 2.42, 6.73], [-2.1, 8.93, 6.72], [-2.11, 4.23, 7.21], [-0.0, 6.23, 7.18], [-2.11, 4.3, 9.97], [-12.64, 1.59, 10.04], [-0.0, 6.3, 10.06], [-2.11, 8.23, 10.27], [-4.22, 6.2, 12.96], [-2.11, 3.53, 13.18], [-2.11, 8.17, 13.18], [0.0, 0.87, 13.39], [-2.11, 8.12, 16.07], [0.0, 5.45, 16.29], [0.0, 0.81, 16.29], [-2.11, 2.78, 16.5], [-4.21, 0.74, 19.19], [-2.15, 7.4, 19.48], [-2.11, 2.67, 19.4], [-0.01, 4.72, 19.7], [-2.16, 2.64, 22.28], [-4.31, 0.01, 23.13], [-4.3, 4.62, 22.24], [-2.24, 6.52, 22.87], [-12.64, 2.42, 6.73], [-10.53, 8.93, 6.72], [-10.54, 4.23, 7.21], [-8.43, 6.23, 7.18], [-10.54, 4.3, 9.97], [-8.43, 1.59, 10.04], [-8.43, 6.3, 10.06], [-10.54, 8.23, 10.27], [-12.65, 6.2, 12.96], [-10.54, 3.53, 13.18], [-10.54, 8.17, 13.18], [-8.43, 0.87, 13.39], [-10.54, 8.12, 16.07], [-8.43, 5.45, 16.29], [-8.43, 0.81, 16.29], [-10.54, 2.78, 16.5], [-12.63, 0.74, 19.17], [-10.52, 7.35, 19.47], [-10.54, 2.72, 19.41], [-8.44, 4.68, 19.58], [-10.51, 2.68, 22.32], [-12.55, 9.26, 22.43], [-0.02, 4.53, 22.54], [-10.47, 6.46, 23.23], [-5.52, 8.96, 46.25], [-4.17, 6.64, 47.06], [-9.22, 6.64, 44.51], [-7.61, 8.96, 44.41], [-5.99, 8.95, 42.11], [-4.4, 6.63, 42.11], [-9.16, 6.63, 39.77], [-7.57, 8.95, 39.77], [-5.99, 8.95, 37.43], [-4.4, 6.63, 37.43], [-9.16, 6.63, 35.09], [-7.57, 8.95, 35.09], [-5.99, 8.95, 32.75], [-4.4, 6.63, 32.75], [-9.16, 6.63, 30.41], [-7.57, 8.95, 30.41], [-6.03, 8.84, 28.04], [-4.28, 6.63, 27.92], [-9.08, 6.62, 25.64], [-7.35, 8.91, 25.57], [-11.84, 8.96, 46.25], [-10.49, 6.64, 47.06], [-2.89, 6.64, 44.51], [-1.29, 8.96, 44.41], [-12.32, 8.95, 42.11], [-10.73, 6.63, 42.11], [-2.83, 6.63, 39.77], [-1.24, 8.95, 39.77], [-12.32, 8.95, 37.43], [-10.73, 6.63, 37.43], [-2.83, 6.63, 35.09], [-1.24, 8.95, 35.09], [-12.32, 8.95, 32.75], [-10.73, 6.63, 32.75], [-2.83, 6.63, 30.41], [-1.24, 8.95, 30.41], [-12.32, 8.91, 28.1], [-10.66, 6.66, 28.02], [-2.33, 6.6, 25.73], [-0.99, 9.06, 25.65], [-5.52, 4.32, 46.25], [-4.17, 2.0, 47.06], [-9.22, 2.0, 44.51], [-7.61, 4.32, 44.41], [-5.99, 4.31, 42.11], [-4.4, 2.0, 42.11], [-9.16, 1.99, 39.77], [-7.57, 4.31, 39.77], [-5.99, 4.31, 37.43], [-4.4, 2.0, 37.43], [-9.16, 1.99, 35.09], [-7.57, 4.31, 35.09], [-5.99, 4.31, 32.75], [-4.4, 2.0, 32.75], [-9.16, 1.99, 30.41], [-7.57, 4.31, 30.41], [-6.05, 4.43, 28.01], [-4.56, 2.01, 28.15], [-8.73, 1.97, 26.25], [-7.41, 4.31, 25.53], [-11.84, 4.32, 46.25], [-10.49, 2.0, 47.06], [-2.89, 2.0, 44.51], [-1.29, 4.32, 44.41], [-12.32, 4.31, 42.11], [-10.73, 2.0, 42.11], [-2.83, 1.99, 39.77], [-1.24, 4.31, 39.77], [-12.32, 4.31, 37.43], [-10.73, 2.0, 37.43], [-2.83, 1.99, 35.09], [-1.24, 4.31, 35.09], [-12.32, 4.31, 32.75], [-10.73, 2.0, 32.75], [-2.83, 1.99, 30.41], [-1.24, 4.31, 30.41], [-12.25, 4.37, 28.12], [-10.77, 1.98, 28.14], [-2.44, 2.02, 26.38], [-0.89, 4.2, 25.65]], "largest_force_eV_per_A": 0.078}, "notes_on_the_results": {"warnings": ["r²SCAN inverts InSb's bands, at least with spin–orbit coupling, so its shifts are those of its p and s levels at Γ, which were told apart once beforehand. Its edges are less sure for that."]}, "run_times": ["structure search with the learned potential PET-MAD and D3 (152 atoms): 272 s on 16 vCPUs (AMD EPYC).", "r²SCAN+rVV10 potentials and edges of a bulk crystal in our DFT code, 2 runs (2 to 4 atoms): 5 to 6 s each on 16 vCPUs (AMD EPYC).", "HSE06 band edges of a bulk crystal in our DFT code (4 atoms): 34 s on 16 vCPUs (AMD EPYC).", "HSE06 band edges of a bulk crystal in our DFT code (2 atoms): 6 s on 16 vCPUs (AMD EPYC).", "r²SCAN+rVV10 relaxation of a slab in our DFT code, 3 runs (72 to 152 atoms): 100 to 316 s each on 16 vCPUs (AMD EPYC, Intel Xeon).", "r²SCAN+rVV10 single point of a slab in our DFT code, 3 runs (72 to 152 atoms): 35 to 182 s each on 16 vCPUs (AMD EPYC)."]}